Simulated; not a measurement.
{"reaction": "PtF6 + SiH2I2 → PtF5I + SiH2FI", "what": "Exchange of ligands in the gas: F on Pt changes places with I on the Si of SiH2I2.", "about": "One reaction of two uncharged molecules in the gas. The first is a precursor for atomic layer or chemical vapour deposition, a fragment of one or the product of its earlier exchanges, and the other a co-reactant, etchant, by-product or radical that it may meet. Such reactions run where doses overlap, and are only analogues of those on a surface. The reaction was listed by rule, so the same pair may react faster in another way, and its molecules may never have been made. Each is taken as a monomer, though some, such as BH3 and many of Al's, dimerise. Formulas show which atoms are joined, and no multiple bonds.", "method": {"program": "PySCF 2.15.1, in Gaussian basis sets with density fitting. Elements beyond Kr have scalar-relativistic core potentials, and lighter ones no relativity.", "search": "The learned potential OrbMol-v2 searched each molecule's shapes, conformers and spins. It sought the path from random guesses with the bonds half made, and by drawing the free molecules together, and followed each saddle down on both sides. Isomers of one complex are taken to interconvert freely.", "structures": "The lowest few forms of each molecule and the lowest path's saddles were relaxed in ωB97X-D3(BJ), in def2-TZVP with def2-SVP on C and H. So were that path's intermediates, and the reactants' complex and the deepest one where the potential binds them by over 34 kJ/mol, in one whole spin. That functional also gave the harmonic vibrations (by finite differences), the dipoles, the Mayer bond orders and the Hirshfeld charges, whose free atoms are spherical, spin-restricted Hartree–Fock ones.", "energies": "Single points on those structures in def2-TZVPD, with no counterpoise correction. ωB97M-V is the main method, and each molecule has the spin that is lowest in it. Open shells are unrestricted, and so is a singlet saddle, pair's complex or molecule with a partly filled d shell, where ωB97X-D3(BJ) finds that lower. Those states were tested for stability only in that functional, from which the others start. The d⁰ molecules of Cr, Ru and Os were tested too, unless a doubt says otherwise, but are taken as open shells only where all four functionals prefer that by 8 kJ/mol or more, since exact exchange favours it. Other singlet molecules are restricted and untested. r²SCAN has no exact exchange, and usually puts barriers too low. Spin–orbit coupling is left out, but for the levels of free O, OH and halogen atoms, which are from separate first-order PBE0 runs in our DFT code.", "CCSD(T)": "On restricted Hartree–Fock orbitals with a frozen core, in def2-TZVPP, plus MP2's change on going to def2-QZVPP. It isn't extrapolated to a complete basis. Transition metals' outer s and p shells, and the d shells of Ga to Br and In to I, are correlated in these valence bases with no counterpoise correction, which overbinds their saddles and complexes (by up to 26 kJ/mol, or 39%, in a few tests in MP2).", "thermal_terms": "Ideal gases at 1 bar, of rigid rotors with unscaled harmonic vibrations, each in one conformer. The entropy of modes under about 100 cm⁻¹ is damped by Grimme's formula. All the methods share these terms.", "rates": "Transition-state theory from the free reactants over each saddle, with Eckart's tunnelling. That is in series with their meeting, as hard spheres 5 Å across, and with the products' parting, by detailed balance with such a meeting (or for a single product, with its falling apart at kT/h). They're forward rates, in the limit of high pressure, with any complex in a steady state. An error of 10 kJ/mol changes one eightfold at 300 °C. The shared entropies' error can be tenfold too, and isn't in the spread."}, "known_errors": ["Against measurements on small molecules, ωB97M-V missed three of our five marks. Its reaction enthalpies are off by 7 kJ/mol on average (8%) in 27 cases with no transition metal, which passed, and by 20 (24%) in 14 with one, which missed. Its 16 rates of abstraction are off threefold on average, which passed. Its 12 other rates are off twentyfold, and their changes between like cases by 106%, which missed. The worst are its only two of transition metals: Ti(NMe2)4 with NH3 is ten million times too slow, for no known reason, and Fe(CO)4 with H2, which changes spin, 20,000 times too fast. Its 20 activation energies are off by 7 kJ/mol (42%), which missed. In that order CCSD(T), which lacks that Ti case, is off by 6%, 16%, elevenfold, eightfold and 21%. Four more cases have no calculated rate. Nearly all the rates are of silanes and germanes, and none is of Mo, W, Ru, Rh or Ir, nor of an exchange between centres, a silylation, an addition to an oxo or a transfer of O.", "In 47 random cases with a rate, most of them small, a separate search from other random starts gave one over ten times higher in 1 (2%), by 300,000 times, and over ten times lower in 2.", "DFT refines only the potential's lowest saddle for a stage, unless that fails. "], "molecules": {"PtF6": {"spin": "triplet", "other_spins_over_it_kJ_mol": {"singlet, as one determinant that mixes spins (⟨S²⟩ is 1.00 in ωB97M-V), so the pure spin's gap can be twice this": {"ωB97M-V": 18.5, "PW6B95-D3(BJ)": 15.6, "PBE0-D3(BJ)": 16.4, "r²SCAN-D4": 15.9}}, "reacting_bonds": ["Pt–F 1.82 Å, order 0.93"], "charges_e": ["Pt +1.05"], "dipole_D": 0.0, "symmetry_number": 24}, "SiH2I2": {"spin": "singlet", "reacting_bonds": ["Si–I 2.41 Å, order 1.18"], "charges_e": ["Si +0.24"], "dipole_D": 0.84, "symmetry_number": 2}, "PtF5I": {"spin": "triplet", "other_spins_over_it_kJ_mol": {"singlet, as one determinant that mixes spins (⟨S²⟩ is 1.01 in ωB97M-V), so the pure spin's gap can be twice this": {"ωB97M-V": 0.8, "PW6B95-D3(BJ)": 1.6, "PBE0-D3(BJ)": 1.9, "r²SCAN-D4": 5.8}}, "reacting_bonds": ["Pt–I 2.60 Å, order 0.60"], "charges_e": ["Pt +0.81"], "dipole_D": 7.63, "symmetry_number": 4}, "SiH2FI": {"spin": "singlet", "reacting_bonds": ["Si–F 1.60 Å, order 1.11"], "charges_e": ["Si +0.39"], "dipole_D": 1.24, "symmetry_number": 1}}, "reaction_enthalpy_at_298_K_kJ_mol": {"ωB97M-V": -275.5, "PW6B95-D3(BJ)": -248.9, "PBE0-D3(BJ)": -230.3, "r²SCAN-D4": -204.6, "CCSD(T)": -269.0, "range": "70.9 kJ/mol, 29% of their mean size", "signs": "agree"}, "of_which_zero_point_kJ_mol": -1.3, "reaction_entropy_at_298_K_J_mol_K": 27.5, "ωB97M-V_reaction_free_energy_at_1_bar_kJ_mol": {"100 °C": -285.6, "200 °C": -288.1, "300 °C": -290.6, "400 °C": -293.0}, "paths": [{"whole_spin": "triplet", "tries": 192, "path": "The lowest found. A lower one may exist.", "stages": [{"no_barrier": "On the potential the free reactants can fall together into an intermediate with no barrier. ωB97X-D3(BJ) single points at 9 places on that approach, from -105 to -318 kJ/mol over those molecules in their lowest spins, show none over 4 kJ/mol, though one between two of them wouldn't show, and that functional and basis tend to bind more than ωB97M-V does."}, {"saddle_between": "an intermediate that of the reacting bonds has only the old Pt–F and the new Si–F and the products' complex, by descents in DFT", "imaginary_mode_cm-1": "117i", "enthalpy_over_the_free_reactants_at_298_K_kJ_mol": {"ωB97M-V": -229.2, "PW6B95-D3(BJ)": -203.4, "PBE0-D3(BJ)": -167.0, "r²SCAN-D4": -131.9, "range": "97.3 kJ/mol, 53% of their mean size", "signs": "agree"}, "of_which_zero_point_kJ_mol": -0.7, "entropy_at_298_K_J_mol_K": -138.7, "parting": ["Pt–F 2.52 Å, order 0.09", "Si–I 4.52 Å, order 0.00"], "forming": ["Pt–I 2.80 Å, order 0.45", "Si–F 1.65 Å, order 0.85"], "other_bonds_between_the_two": ["F–I 2.34 Å, order 0.36"], "charge_on_the_first_reactants_atoms_e": -0.59, "spin_on_them": 0.61, "structure_Å": "Pt 0.00 0.00 0.00; F -2.47 -0.06 -0.52; F 0.57 1.30 1.40; F -0.61 -1.17 1.37; F 0.50 1.21 -1.41; F 1.78 -0.50 0.05; F -0.42 -1.30 -1.30; I -1.42 2.31 0.70; Si -2.97 -1.50 -1.16; H -2.49 -2.60 -0.32; H -2.66 -1.53 -2.59; I -5.37 -1.36 -0.92"}], "lowest_complexes_found": [{"what": "an intermediate that of the reacting bonds has only the old Pt–F and the new Si–F", "enthalpy_over_the_free_reactants_at_298_K_kJ_mol": {"ωB97M-V": -351.8, "PW6B95-D3(BJ)": -301.5, "PBE0-D3(BJ)": -261.3, "r²SCAN-D4": -202.1, "range": "149.7 kJ/mol, 54% of their mean size", "signs": "agree"}, "entropy_at_298_K_J_mol_K": -135.6, "parting": ["Pt–F 2.10 Å, order 0.27", "Si–I 6.09 Å, order 0.00"], "forming": ["Pt–I 3.40 Å, order 0.00", "Si–F 1.69 Å, order 0.80"], "other_bonds_between_the_two": ["F–I 2.44 Å, order 0.31", "F–I 2.45 Å, order 0.30", "F–Si 2.58 Å, order 0.13"], "charge_on_the_first_reactants_atoms_e": -0.64, "spin_on_them": 0.39}]}], "rates": {"°C": [100, 200, 300, 400], "log10_rate_constant_cm3_per_molecule_and_s": {"ωB97M-V": [-9.7, -9.7, -9.6, -9.6], "PW6B95-D3(BJ)": [-9.7, -9.7, -9.6, -9.6], "PBE0-D3(BJ)": [-9.7, -9.7, -9.6, -9.6], "r²SCAN-D4": [-9.7, -9.7, -9.6, -9.6], "range": [0.0, 0.0, 0.0, 0.0]}, "ωB97M-V_log10_chance_per_collision": [0.0, 0.0, 0.0, 0.0], "ωB97M-V_limited_at_300_°C_by": "the reactants' meeting, so this is only a ceiling, and the need to line up can make the real rate far lower", "ωB97M-V_tunnelling_factor_at_the_highest_saddle": [1.0, 1.0, 1.0, 1.0]}, "doubts": ["An open 5d shell has strong spin–orbit coupling, which is left out, and can move these energies by tens of kJ/mol.", "Some of these results are doubtful; see the notes after them."], "notes_on_the_results": {"doubts": ["Its highest saddle lies below the free reactants in electronic energy, where transition-state theory overstates the rate."]}, "run_times": ["search over shapes, conformers and spins, with the learned potential OrbMol-v2, 4 runs (5 to 7 atoms): 8 to 31 s each on 4 vCPUs (AMD EPYC, Intel Xeon).", "ωB97X-D3(BJ) relaxations and vibrations, and single points in four functionals, in PySCF, 2 runs (7 atoms): 4,288 to 4,790 s each on 16 vCPUs (AMD EPYC).", "ωB97X-D3(BJ) relaxations and vibrations, and single points in four functionals, in PySCF, 2 runs (5 atoms): 83 to 118 s each on 4 vCPUs (AMD EPYC, Intel Xeon).", "search for a reaction's path, with the learned potential OrbMol-v2, 2 runs (12 atoms): 223 to 390 s each on 16 vCPUs (AMD EPYC).", "ωB97X-D3(BJ) single points along a path, in PySCF (12 atoms): 5,442 s on 16 vCPUs (Intel Xeon).", "ωB97X-D3(BJ) saddle search and vibrations, and single points in four functionals, in PySCF (12 atoms): 9,976 s on 16 vCPUs (AMD EPYC).", "ωB97X-D3(BJ) relaxation of a complex, its vibrations, and single points in four functionals, in PySCF (12 atoms): 3,196 s on 16 vCPUs (AMD EPYC).", "ωB97X-D3(BJ) relaxation of a complex, in PySCF (12 atoms): 2,046 s on 16 vCPUs (AMD EPYC).", "CCSD(T) in a triple-zeta basis, and MP2 in that and a quadruple-zeta one, in PySCF (7 atoms): 3,444 s on 16 vCPUs (AMD EPYC).", "CCSD(T) in a triple-zeta basis, and MP2 in that and a quadruple-zeta one, in PySCF (5 atoms): 122 s on 8 vCPUs (AMD EPYC).", "CCSD(T) in a triple-zeta basis, and MP2 in that and a quadruple-zeta one, in PySCF (7 atoms): 4,705 s on 32 vCPUs (AMD EPYC).", "CCSD(T) in a triple-zeta basis, and MP2 in that and a quadruple-zeta one, in PySCF (5 atoms): 98 s on 4 vCPUs (AMD EPYC)."]}